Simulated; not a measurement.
{"series": "Selective deposition: Ru(EtCp)₂ [bis(ethylcyclopentadienyl)ruthenium] on a layer of SiPh(OMe)₃ [trimethoxy(phenyl)silane] on each surface", "what_changes": "the surface", "about": "These values are gathered from the members' own records, and the series may have further members that aren't given here. A pair of members is compared in the methods that have both. The methods disagree on it if two put it in opposite orders, each by more than any stated margin, and it's otherwise too close to tell if one is within that margin. Signs are counted likewise. A percentage is null where the mean size is within the margin. Agreement between methods doesn't show that they're right.", "quantities": [{"quantity": "the whole precursor's adsorption energy on the full layer, in eV", "methods_and_checks": ["Plane-wave PAW DFT on slabs in the DFT code. Learned potentials proposed the structures, r²SCAN+rVV10 converged them, and any other method is a single point on those. Energies have no zero-point terms. Each member has the fastest of its searched reactions, by transition-state theory at 250 °C and 10 Pa, so the sort can change along the series. A product can fall back until its by-product leaves, or until a further step uses it up, which is assumed to take a second. An H atom that splits off an arriving molecule on a metal is assumed not to return. The layer is one packing in a small periodic cell, on an ideal slab, and a missing molecule repeats in every cell. A real layer has a range of gaps, and boundaries and dirt, and can spread aside to make room. A co-reactant can also change it, as by hydrolysing a silane's remaining ligands. So these numbers don't say whether a real film grows. No barrier in a layer has been checked against a measurement. Forty cases on layers were searched again, from another seed and with twice the effort. In r²SCAN+rVV10, 76 bound states moved by 0.06 eV on average (5% of the binding), and three were lower by 0.2 to 0.9 eV. 126 reactions' tops moved by 0.15 eV (13% of their mean distance from the gas's level): 12 were lower by 0.2 to 1.3 eV, and 14 higher by 0.2 to 1.0. So the fastest rate at 250 °C moved over a hundredfold on 17 of 75 faces. Both searches share their potentials and their rules for sites, and can miss the same path. These are calculated steps on ideal slabs, and no forecast of whether or where a film grows, even where the methods agree. A rule that we built on such steps called 22 of 50 published cases of selective deposition rightly (44%), where always saying “no selectivity” gets 25."], "members": [{"member": "amorphous SiO₂ with 4.1 OH per nm²", "r²SCAN+rVV10": -0.74, "rev-vdW-DF2": -0.62, "optB88-vdW": -0.97, "HSE06-D3(BJ)": -0.77, "ωB97M-V": -0.88}, {"member": "bare TiN(100)", "r²SCAN+rVV10": -1.04, "rev-vdW-DF2": -0.82, "optB88-vdW": -1.18}], "agreement": {"margin": 0.1, "all methods": {"on_each_member's_sign": {"agree": 2, "disagree": 0}, "on_each_pair's_order": {"agree": 1, "disagree": 0}}, "rev-vdW-DF2 against r²SCAN+rVV10": {"on_each_member's_sign": {"agree": 2, "disagree": 0}, "on_each_pair's_order": {"agree": 1, "disagree": 0}, "mean_difference": 0.17, "mean_absolute_difference_as_percent_of_the_mean_size": 19.1, "mean_absolute_difference_in_changes_between_members_as_percent_of_their_mean_size": 33.3}, "optB88-vdW against r²SCAN+rVV10": {"on_each_member's_sign": {"agree": 2, "disagree": 0}, "on_each_pair's_order": {"agree": 1, "disagree": 0}, "mean_difference": -0.185, "mean_absolute_difference_as_percent_of_the_mean_size": 20.8, "mean_absolute_difference_in_changes_between_members_as_percent_of_their_mean_size": 30.0}}}, {"quantity": "the whole precursor's adsorption energy on the layer with one molecule missing, in eV", "methods_and_checks": ["Plane-wave PAW DFT on slabs in the DFT code. Learned potentials proposed the structures, r²SCAN+rVV10 converged them, and any other method is a single point on those. Energies have no zero-point terms. Each member has the fastest of its searched reactions, by transition-state theory at 250 °C and 10 Pa, so the sort can change along the series. A product can fall back until its by-product leaves, or until a further step uses it up, which is assumed to take a second. An H atom that splits off an arriving molecule on a metal is assumed not to return. The layer is one packing in a small periodic cell, on an ideal slab, and a missing molecule repeats in every cell. A real layer has a range of gaps, and boundaries and dirt, and can spread aside to make room. A co-reactant can also change it, as by hydrolysing a silane's remaining ligands. So these numbers don't say whether a real film grows. No barrier in a layer has been checked against a measurement. Forty cases on layers were searched again, from another seed and with twice the effort. In r²SCAN+rVV10, 76 bound states moved by 0.06 eV on average (5% of the binding), and three were lower by 0.2 to 0.9 eV. 126 reactions' tops moved by 0.15 eV (13% of their mean distance from the gas's level): 12 were lower by 0.2 to 1.3 eV, and 14 higher by 0.2 to 1.0. So the fastest rate at 250 °C moved over a hundredfold on 17 of 75 faces. Both searches share their potentials and their rules for sites, and can miss the same path. These are calculated steps on ideal slabs, and no forecast of whether or where a film grows, even where the methods agree. A rule that we built on such steps called 22 of 50 published cases of selective deposition rightly (44%), where always saying “no selectivity” gets 25."], "members": [{"member": "amorphous SiO₂ with 4.1 OH per nm²", "r²SCAN+rVV10": -0.95, "rev-vdW-DF2": -0.87, "optB88-vdW": -1.27, "HSE06-D3(BJ)": -1.05, "ωB97M-V": -1.1}, {"member": "bare TiN(100)", "r²SCAN+rVV10": -1.27, "rev-vdW-DF2": -1.08, "optB88-vdW": -1.36}], "agreement": {"margin": 0.1, "all methods": {"on_each_member's_sign": {"agree": 2, "disagree": 0}, "on_each_pair's_order": {"agree": 0, "disagree": 0, "too_close_to_tell": 1}}, "rev-vdW-DF2 against r²SCAN+rVV10": {"on_each_member's_sign": {"agree": 2, "disagree": 0}, "on_each_pair's_order": {"agree": 1, "disagree": 0}, "mean_difference": 0.135, "mean_absolute_difference_as_percent_of_the_mean_size": 12.2, "mean_absolute_difference_in_changes_between_members_as_percent_of_their_mean_size": 34.4}, "optB88-vdW against r²SCAN+rVV10": {"on_each_member's_sign": {"agree": 2, "disagree": 0}, "on_each_pair's_order": {"agree": 0, "disagree": 0, "too_close_to_tell": 1}, "mean_difference": -0.205, "mean_absolute_difference_as_percent_of_the_mean_size": 18.5, "mean_absolute_difference_in_changes_between_members_as_percent_of_their_mean_size": 71.9}}}, {"quantity": "the energy of the fastest reaction's top on the layer with one molecule missing, from the reactants, in eV", "methods_and_checks": ["Plane-wave PAW DFT on slabs in the DFT code. Learned potentials proposed the structures, r²SCAN+rVV10 converged them, and any other method is a single point on those. Energies have no zero-point terms. Each member has the fastest of its searched reactions, by transition-state theory at 250 °C and 10 Pa, so the sort can change along the series. A product can fall back until its by-product leaves, or until a further step uses it up, which is assumed to take a second. An H atom that splits off an arriving molecule on a metal is assumed not to return. The layer is one packing in a small periodic cell, on an ideal slab, and a missing molecule repeats in every cell. A real layer has a range of gaps, and boundaries and dirt, and can spread aside to make room. A co-reactant can also change it, as by hydrolysing a silane's remaining ligands. So these numbers don't say whether a real film grows. No barrier in a layer has been checked against a measurement. Forty cases on layers were searched again, from another seed and with twice the effort. In r²SCAN+rVV10, 76 bound states moved by 0.06 eV on average (5% of the binding), and three were lower by 0.2 to 0.9 eV. 126 reactions' tops moved by 0.15 eV (13% of their mean distance from the gas's level): 12 were lower by 0.2 to 1.3 eV, and 14 higher by 0.2 to 1.0. So the fastest rate at 250 °C moved over a hundredfold on 17 of 75 faces. Both searches share their potentials and their rules for sites, and can miss the same path. These are calculated steps on ideal slabs, and no forecast of whether or where a film grows, even where the methods agree. A rule that we built on such steps called 22 of 50 published cases of selective deposition rightly (44%), where always saying “no selectivity” gets 25."], "members": [{"member": "amorphous SiO₂ with 4.1 OH per nm²", "note": "O–H* + Ru(EtCp)₂ → O–Ru(EtCp)* + EtCpH.", "r²SCAN+rVV10": 0.98, "rev-vdW-DF2": 0.98, "optB88-vdW": 0.49, "HSE06-D3(BJ)": 1.1, "ωB97M-V": 1.11}, {"member": "bare TiN(100)", "note": "Ru(EtCp)₂ → C₁₄H₁₇Ru* + H*, by C–H scission, with the H going to the face's N. Its top is a constrained structure, and no saddle. ", "r²SCAN+rVV10": -0.15, "rev-vdW-DF2": 0.1, "optB88-vdW": -0.16}], "agreement": {"margin": 0.1, "all methods": {"on_each_member's_sign": {"agree": 1, "disagree": 0, "too_close_to_tell": 1}, "on_each_pair's_order": {"agree": 1, "disagree": 0}}, "rev-vdW-DF2 against r²SCAN+rVV10": {"on_each_member's_sign": {"agree": 1, "disagree": 0, "too_close_to_tell": 1}, "on_each_pair's_order": {"agree": 1, "disagree": 0}, "mean_difference": 0.125, "mean_absolute_difference_as_percent_of_the_mean_size": 22.1, "mean_absolute_difference_in_changes_between_members_as_percent_of_their_mean_size": 22.1}, "optB88-vdW against r²SCAN+rVV10": {"on_each_member's_sign": {"agree": 2, "disagree": 0}, "on_each_pair's_order": {"agree": 1, "disagree": 0}, "mean_difference": -0.25, "mean_absolute_difference_as_percent_of_the_mean_size": 44.2, "mean_absolute_difference_in_changes_between_members_as_percent_of_their_mean_size": 42.5}}}]}